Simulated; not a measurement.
{"material": "R-3m Bi₂Te₂S(0001) on I4/mmm Ca₂ZnN₂(001)", "family": "junctions of semiconductors and insulators", "design": {"substrate": "Ca2ZnN2", "film": "Bi2Te2S", "fit": 1}, "method": "One abrupt interface between two stoichiometric slabs in vacuum, at 0 K, with the film strained to the substrate. Indices are on the axes of each space group's standard setting. Each crystal was relaxed beforehand in r²SCAN+rVV10 in VASP. The learned potential PET-MAD ranked its faces and endings, and with D3 chose the arrangement, and but for magnetic metals and some other magnets set the film's thinning and inner displacements and each slab's far face, which DFT holds as they are. r²SCAN+rVV10 in our DFT code (PAW, 480 eV, dipole correction) relaxed up to 6 Å on each side of the interface, and the same atoms of each slab alone, for up to three pairs of endings. The values are those of the pair with the highest work of separation less the cost of its two cuts, which is the potential's less what the bare slabs gain in DFT. Band edges are those of the unstrained bulk crystals in HSE06, plus any spin–orbit shift, lined up by the atoms' potentials in each slab's middle, and followed to the interface along any field there. The spin–orbit shifts of Bi₂Te₂S are HSE06's own, on that build. They're how far the whole zone's edges move, against the mean potential, when the coupling is turned on. The spin–orbit shifts of Ca₂ZnN₂ are from r²SCAN in VASP.", "check_against_measurements": {"summary": "The valence offsets were compared with published measurements on 103 pairs, whatever face was measured, and the conduction offsets on 40, many of them derived from measured gaps. They were 0.91 and 0.93 eV off (root mean square). Half of the valence offsets were within 0.38 eV, but 19 missed by over 1 eV, and the worst by 3.9 eV. Sorted afterwards, those with a face that is said to be made neutral by a partly filled plane, or with a warning of a field, did no better than predicting no change, and those with a gap of over 6 eV were about 1.2 eV off. The work and the dipole are unchecked. About a fifth of the library was added after this comparison: most of its magnets, ordered alloys and semimetals, every crystal of over 24 atoms, and those with Pr, Nd or a noble gas.", "properties": {"valence offset": {"bar": "missed, with a mean error in a change of 0.92 eV, against a bar of 0.35 and 1.76 for predicting no change", "least_change_taken_as_resolved": "0.95 eV"}, "conduction offset": {"bar": "missed, with a mean error in a change of 0.70 eV, against a bar of 0.35 and 1.42 for predicting no change", "least_change_taken_as_resolved": "0.95 eV"}}}, "known_limit": "Our DFT code often warns that a k-mesh, which is shifted off Γ, lacks the crystal's symmetry. For 107 bulk crystals with that warning, the HSE06 gaps were within 0.1 eV of VASP's. Its effect on the slabs is untested.", "warnings": ["Nothing tests how far the two crystals would react in time, or whether this interface could be grown. Other faces, endings or oxygen contents can give very different values."], "caution": "Some of these results are doubtful; see the notes after them.", "substrate": {"formula": "Ca2ZnN2", "space_group": "I4/mmm", "lattice_lengths_A": [3.563, 3.563, 12.53], "face": "(001)", "cells_in_the_ending": 1, "outer_planes_before_relaxing": "CaN, Zn at 2.0 Å", "on_the_relaxed_bare_face": "each element's outermost atom lies at a depth of 0.0 Å for Ca, 0.2 Å for N and 2.0 Å for Zn", "hse06_gap_eV": 1.6, "r2scan_rvv10_gap_without_spin_orbit_coupling_eV": 0.94, "spin_orbit_coupling_included": true, "bare_ionisation_energy_eV": 2.53, "bare_electron_affinity_eV": 0.93}, "film": {"formula": "Bi2Te2S", "space_group": "R-3m", "lattice_lengths_A": [4.259, 4.259, 30.581], "face": "(0001)", "cells_in_the_ending": 1, "outer_planes_before_relaxing": "Te, Bi at 1.8 Å", "on_the_relaxed_bare_face": "each element's outermost atom lies at a depth of 0.0 Å for Te, 1.8 Å for Bi and 3.6 Å for S", "note": "The lattice lengths are the unstrained crystal's, and the bare levels the strained film's.", "hse06_gap_eV": 0.14, "r2scan_rvv10_gap_without_spin_orbit_coupling_eV": 0.61, "spin_orbit_coupling_included": true, "bare_ionisation_energy_eV": 5.29, "bare_electron_affinity_eV": 5.15}, "fit": "5 cells of Bi₂Te₂S(0001) on 6 of Ca₂ZnN₂(001), with [10-10] along [010], in 76.2 Å² and 195 atoms; the film is strained by +0.4% and −3.4% in the plane and +1.8% along its normal", "values": {"valence_offset_eV": null, "conduction_offset_eV": null, "work_of_separation_J_per_m2": 0.52, "shortest_distance_across_A": 3.2, "interface_dipole_eV": null, "alignment": null}, "standard_errors": {"valence_offset_eV": null, "conduction_offset_eV": null, "interface_dipole_eV": null}, "definitions": {"valence_offset_eV": "The film's valence edge less the substrate's.", "conduction_offset_eV": "The film's conduction edge less the substrate's.", "work_of_separation_J_per_m2": "The energy to part the interface into two relaxed slabs, with the film still strained.", "shortest_distance_across_A": "The shortest distance between an atom of the substrate and one of the film.", "interface_dipole_eV": "How far joining raises the film's levels against the substrate's, from where a common vacuum level puts them.", "standard_errors": "Rough allowances for tied endings, a field in a slab, charge in r²SCAN's bands or a semimetal's gap on the k-mesh. They aren't statistical, and leave out the method's own error."}, "search": ["the learned potential PET-MAD, with D3's dispersion, relaxed 32 placings, and has a work of separation of 0.59 J/m² for this one", "Ca₂ZnN₂ ends, before relaxing and in one cell of its face, in CaN, Zn at 2.0 Å", "Bi₂Te₂S ends, before relaxing and in one cell of its face, in Te, Bi at 1.8 Å"], "other_endings": [], "bonding": "shortest distance across 3.20 Å (Te–N, the film's atom first); contacts within 1.17 times their covalent radii and 0.7 Å of both atoms' shortest: Te–Ca 10.5 per nm² at 3.41–3.63 Å", "structure": {"cell_A": [[-7.127, 0.0, 0.0], [-3.563, -10.69, 0.0], [0.0, 0.0, 67.2]], "symbols": "Ca N Zn N Ca Ca N Zn N Ca Ca N Zn N Ca Ca N Zn N Ca Ca N Zn N Ca Ca N Zn N Ca Ca N Zn N Ca Ca N Zn N Ca Ca N Zn N Ca Ca N Zn N Ca Ca N Zn N Ca Ca N Zn N Ca Ca N Zn N Ca Ca N Zn N Ca Ca N Zn N Ca Ca N Zn N Ca Ca N Zn N Ca Ca N Zn N Ca Ca N Zn N Ca Ca N Zn N Ca Ca N Zn N Ca Ca N Zn N Ca Ca N Zn N Ca Ca N Zn N Ca Te Bi S Bi Te Te Bi S Bi Te Te Bi S Bi Te Te Bi S Bi Te Te Bi S Bi Te Te Bi S Bi Te Te Bi S Bi Te Te Bi S Bi Te Te Bi S Bi Te Te Bi S Bi Te Te Bi S Bi Te Te Bi S Bi Te Te Bi S Bi Te Te Bi S Bi Te Te Bi S Bi Te", "substrate_atoms": 120, "positions_from_the_learned_potential_A": [[-7.13, -7.12, 6.75], [-5.35, -5.34, 6.99], [-5.34, -5.34, 8.81], [-5.34, -5.35, 10.63], [-7.13, -7.13, 10.84], [-5.34, -5.34, 13.0], [-3.56, -3.56, 13.22], [-7.13, -7.13, 15.04], [-7.13, -7.13, 16.87], [-5.34, -5.34, 17.08], [-7.13, -7.13, 19.27], [-5.34, -5.34, 19.48], [-5.34, -5.34, 21.31], [-5.34, -5.34, 23.13], [-7.13, -7.13, 23.35], [-5.35, -5.34, 25.52], [-3.56, -3.56, 25.7], [-7.14, -7.12, 27.52], [-7.15, -7.11, 29.33], [-5.35, -5.36, 29.71], [-7.13, -3.56, 6.75], [-5.35, -1.78, 6.99], [-5.34, -1.78, 8.81], [-5.34, -1.78, 10.63], [-7.13, -3.56, 10.84], [-5.34, -1.78, 13.0], [-3.56, -0.0, 13.22], [-7.13, -3.56, 15.04], [-7.13, -3.56, 16.87], [-5.34, -1.78, 17.08], [-7.13, -3.56, 19.27], [-5.34, -1.78, 19.48], [-5.34, -1.78, 21.31], [-5.34, -1.78, 23.13], [-7.13, -3.56, 23.35], [-5.34, -1.78, 25.52], [-3.56, -0.0, 25.7], [-7.13, -3.57, 27.52], [-7.15, -3.57, 29.33], [-5.36, -1.79, 29.71], [-3.56, -7.12, 6.75], [-1.78, -5.34, 6.99], [-8.91, -5.34, 8.81], [-8.91, -5.35, 10.63], [-3.56, -7.13, 10.84], [-8.91, -5.34, 13.0], [-7.13, -3.56, 13.22], [-3.56, -7.13, 15.04], [-3.56, -7.13, 16.87], [-8.91, -5.34, 17.08], [-3.56, -7.13, 19.27], [-1.78, -5.34, 19.48], [-1.78, -5.34, 21.31], [-8.91, -5.34, 23.13], [-3.56, -7.13, 23.35], [-1.79, -5.35, 25.52], [-7.12, -3.56, 25.7], [-3.58, -7.14, 27.53], [-3.59, -7.16, 29.33], [-1.81, -5.35, 29.68], [-3.56, -3.56, 6.75], [-1.78, -1.78, 6.99], [-1.78, -1.78, 8.81], [-1.78, -1.78, 10.63], [-3.56, -3.56, 10.84], [-1.78, -1.78, 13.0], [-0.0, -0.0, 13.22], [-3.56, -3.56, 15.04], [-3.56, -3.56, 16.87], [-1.78, -1.78, 17.08], [-3.56, -3.56, 19.27], [-1.78, -1.78, 19.48], [-1.78, -1.78, 21.31], [-1.78, -1.78, 23.13], [-3.56, -3.56, 23.35], [-1.78, -1.78, 25.52], [-10.69, -10.69, 25.7], [-3.58, -3.57, 27.53], [-3.59, -3.57, 29.33], [-1.81, -1.8, 29.68], [-7.13, -10.69, 6.75], [-5.35, -8.91, 6.99], [-5.34, -8.91, 8.81], [-5.34, -8.91, 10.63], [-3.56, -0.0, 10.84], [-5.34, -8.91, 13.0], [-3.56, -7.13, 13.22], [-3.56, 0.0, 15.04], [-7.13, -10.69, 16.87], [-5.34, -8.91, 17.08], [-3.56, 0.0, 19.27], [-5.34, -8.91, 19.48], [-5.34, -8.91, 21.31], [-5.34, -8.91, 23.13], [-7.13, -10.69, 23.35], [-5.35, -8.91, 25.52], [-3.56, -7.12, 25.7], [-7.14, -10.68, 27.53], [-7.15, -10.67, 29.34], [-5.36, -8.92, 29.7], [-10.69, -10.69, 6.75], [-8.91, -8.91, 6.99], [-8.91, -8.91, 8.81], [-8.91, -8.91, 10.63], [-7.13, -0.0, 10.84], [-8.91, -8.91, 13.0], [-7.13, -7.13, 13.22], [-7.13, 0.0, 15.04], [-10.69, -10.69, 16.87], [-8.91, -8.91, 17.08], [-7.13, 0.0, 19.27], [-8.91, -8.91, 19.48], [-8.91, -8.91, 21.31], [-8.91, -8.91, 23.13], [-10.69, -10.69, 23.35], [-8.91, -8.91, 25.52], [-7.13, -7.13, 25.7], [-0.01, -0.01, 27.53], [-0.02, -0.04, 29.33], [-8.93, -8.91, 29.7], [-8.41, -5.72, 60.45], [-5.99, -5.72, 58.65], [-7.14, -3.58, 56.89], [-8.28, -5.72, 55.13], [-5.88, -5.72, 53.32], [-7.15, -3.59, 50.08], [-4.74, -3.58, 48.27], [-5.91, -5.72, 46.51], [-7.09, -3.58, 44.75], [-4.69, -3.58, 42.95], [-5.96, -5.72, 39.71], [-7.11, -3.58, 37.9], [-4.71, -3.58, 36.09], [-5.92, -5.68, 34.41], [-7.03, -3.58, 32.49], [-4.84, -7.86, 60.45], [-9.55, -7.85, 58.65], [-3.58, -5.72, 56.89], [-4.72, -7.86, 55.13], [-9.44, -7.86, 53.32], [-3.58, -5.72, 50.08], [-8.3, -5.72, 48.27], [-9.48, -7.86, 46.51], [-3.53, -5.72, 44.75], [-8.25, -5.72, 42.95], [-9.52, -7.86, 39.71], [-3.55, -5.72, 37.9], [-8.24, -5.73, 36.13], [-9.46, -7.9, 34.4], [-3.45, -5.72, 32.61], [-1.28, -1.44, 60.45], [-5.99, -1.44, 58.65], [-3.58, -10.0, 56.89], [-1.16, -1.44, 55.13], [-5.88, -1.44, 53.32], [-3.58, -10.0, 50.08], [-8.3, -10.0, 48.27], [-5.91, -1.44, 46.51], [-3.53, -9.99, 44.75], [-8.25, -9.99, 42.95], [-5.96, -1.45, 39.71], [-3.55, -10.0, 37.9], [-8.26, -10.01, 36.1], [-5.92, -1.47, 34.41], [-3.46, -10.0, 32.55], [-8.41, -9.99, 60.45], [-5.99, -9.99, 58.65], [-7.14, -7.86, 56.89], [-8.28, -9.99, 55.13], [-5.88, -9.99, 53.32], [-7.15, -7.86, 50.08], [-4.74, -7.86, 48.27], [-5.91, -10.0, 46.51], [-7.09, -7.86, 44.75], [-4.69, -7.86, 42.95], [-5.96, -10.0, 39.71], [-7.11, -7.86, 37.9], [-4.7, -7.84, 36.1], [-5.9, -9.95, 34.4], [-7.02, -7.85, 32.55], [-4.84, -3.58, 60.45], [-2.43, -3.58, 58.65], [-3.58, -1.45, 56.89], [-4.72, -3.58, 55.13], [-2.32, -3.58, 53.32], [-3.58, -1.45, 50.08], [-1.18, -1.45, 48.27], [-2.35, -3.58, 46.51], [-3.53, -1.44, 44.75], [-1.13, -1.44, 42.95], [-2.4, -3.59, 39.71], [-3.55, -1.45, 37.9], [-1.12, -1.44, 36.13], [-2.31, -3.59, 34.39], [-3.45, -1.45, 32.62]], "relaxed_positions_A": [[-7.13, -7.12, 6.75], [-5.35, -5.34, 6.99], [-5.34, -5.34, 8.81], [-5.34, -5.35, 10.63], [-7.13, -7.13, 10.84], [-5.34, -5.34, 13.0], [-3.56, -3.56, 13.22], [-7.13, -7.13, 15.04], [-7.13, -7.13, 16.87], [-5.34, -5.34, 17.08], [-7.13, -7.13, 19.27], [-5.34, -5.34, 19.48], [-5.34, -5.34, 21.31], [-5.34, -5.34, 23.13], [-7.13, -7.13, 23.35], [-5.35, -5.35, 25.53], [-3.56, -3.56, 25.72], [-7.13, -7.12, 27.54], [-7.14, -7.11, 29.35], [-5.35, -5.35, 29.7], [-7.13, -3.56, 6.75], [-5.35, -1.78, 6.99], [-5.34, -1.78, 8.81], [-5.34, -1.78, 10.63], [-7.13, -3.56, 10.84], [-5.34, -1.78, 13.0], [-3.56, 0.0, 13.22], [-7.13, -3.56, 15.04], [-7.13, -3.56, 16.87], [-5.34, -1.78, 17.08], [-7.13, -3.56, 19.27], [-5.34, -1.78, 19.48], [-5.34, -1.78, 21.31], [-5.34, -1.78, 23.13], [-7.13, -3.56, 23.35], [-5.35, -1.78, 25.53], [-3.56, -0.0, 25.72], [-7.13, -3.57, 27.54], [-7.14, -3.57, 29.35], [-5.35, -1.79, 29.7], [-3.56, -7.12, 6.75], [-1.78, -5.34, 6.99], [-8.91, -5.34, 8.81], [-8.91, -5.35, 10.63], [-3.56, -7.13, 10.84], [-8.91, -5.34, 13.0], [-7.13, -3.56, 13.22], [-3.56, -7.13, 15.04], [-3.56, -7.13, 16.87], [-8.91, -5.34, 17.08], [-3.56, -7.13, 19.27], [-1.78, -5.34, 19.48], [-1.78, -5.34, 21.31], [-8.91, -5.34, 23.13], [-3.56, -7.13, 23.35], [-1.78, -5.35, 25.53], [-7.13, -3.56, 25.71], [-3.57, -7.14, 27.54], [-3.58, -7.15, 29.35], [-1.8, -5.35, 29.68], [-3.56, -3.56, 6.75], [-1.78, -1.78, 6.99], [-1.78, -1.78, 8.81], [-1.78, -1.78, 10.63], [-3.56, -3.56, 10.84], [-1.78, -1.78, 13.0], [0.0, 0.0, 13.22], [-3.56, -3.56, 15.04], [-3.56, -3.56, 16.87], [-1.78, -1.78, 17.08], [-3.56, -3.56, 19.27], [-1.78, -1.78, 19.48], [-1.78, -1.78, 21.31], [-1.78, -1.78, 23.13], [-3.56, -3.56, 23.35], [-1.78, -1.78, 25.53], [-10.69, -10.69, 25.71], [-3.58, -3.57, 27.54], [-3.58, -3.57, 29.35], [-1.8, -1.79, 29.68], [-7.13, -10.69, 6.75], [-5.35, -8.91, 6.99], [-5.34, -8.91, 8.81], [-5.34, -8.91, 10.63], [-3.56, -0.0, 10.84], [-5.34, -8.91, 13.0], [-3.56, -7.13, 13.22], [-3.56, 0.0, 15.04], [-7.13, -10.69, 16.87], [-5.34, -8.91, 17.08], [-3.56, 0.0, 19.27], [-5.34, -8.91, 19.48], [-5.34, -8.91, 21.31], [-5.34, -8.91, 23.13], [-7.13, -10.69, 23.35], [-5.35, -8.91, 25.53], [-3.56, -7.13, 25.72], [-7.14, -10.68, 27.54], [-7.15, -10.68, 29.35], [-5.36, -8.92, 29.69], [-10.69, -10.69, 6.75], [-8.91, -8.91, 6.99], [-8.91, -8.91, 8.81], [-8.91, -8.91, 10.63], [-7.13, -0.0, 10.84], [-8.91, -8.91, 13.0], [-7.13, -7.13, 13.22], [-7.13, 0.0, 15.04], [-10.69, -10.69, 16.87], [-8.91, -8.91, 17.08], [-7.13, 0.0, 19.27], [-8.91, -8.91, 19.48], [-8.91, -8.91, 21.31], [-8.91, -8.91, 23.13], [-10.69, -10.69, 23.35], [-8.91, -8.91, 25.53], [-7.13, -7.13, 25.71], [-0.01, -0.01, 27.54], [-0.02, -0.03, 29.35], [-8.92, -8.91, 29.69], [-8.41, -5.72, 60.5], [-6.0, -5.71, 58.7], [-7.15, -3.58, 56.93], [-8.29, -5.72, 55.18], [-5.89, -5.72, 53.37], [-7.15, -3.58, 50.13], [-4.75, -3.58, 48.32], [-5.92, -5.72, 46.56], [-7.1, -3.58, 44.8], [-4.7, -3.58, 43.0], [-5.97, -5.72, 39.76], [-7.12, -3.58, 37.95], [-4.72, -3.58, 36.12], [-5.91, -5.69, 34.46], [-7.03, -3.58, 32.55], [-4.85, -7.85, 60.5], [-9.56, -7.85, 58.7], [-3.59, -5.72, 56.93], [-4.73, -7.85, 55.18], [-9.45, -7.85, 53.37], [-3.59, -5.72, 50.13], [-8.31, -5.72, 48.32], [-9.48, -7.86, 46.56], [-3.54, -5.72, 44.8], [-8.26, -5.72, 43.0], [-9.53, -7.86, 39.76], [-3.56, -5.72, 37.95], [-8.24, -5.72, 36.16], [-9.46, -7.9, 34.44], [-3.45, -5.72, 32.64], [-1.29, -1.44, 60.5], [-6.0, -1.44, 58.7], [-3.59, -9.99, 56.93], [-1.16, -1.44, 55.18], [-5.89, -1.44, 53.37], [-3.59, -10.0, 50.13], [-8.31, -10.0, 48.32], [-5.92, -1.44, 46.56], [-3.54, -9.99, 44.8], [-8.26, -9.99, 43.0], [-5.97, -1.45, 39.76], [-3.56, -10.0, 37.95], [-8.26, -10.01, 36.14], [-5.91, -1.47, 34.46], [-3.46, -9.99, 32.59], [-8.41, -9.99, 60.5], [-6.0, -9.99, 58.7], [-7.15, -7.86, 56.93], [-8.29, -9.99, 55.18], [-5.89, -9.99, 53.37], [-7.15, -7.86, 50.13], [-4.75, -7.86, 48.32], [-5.92, -9.99, 46.56], [-7.1, -7.85, 44.8], [-4.7, -7.85, 43.0], [-5.97, -10.0, 39.76], [-7.12, -7.86, 37.95], [-4.7, -7.84, 36.14], [-5.9, -9.96, 34.44], [-7.02, -7.86, 32.6], [-4.85, -3.58, 60.5], [-2.43, -3.57, 58.7], [-3.59, -1.44, 56.93], [-4.73, -3.58, 55.18], [-2.32, -3.58, 53.37], [-3.59, -1.45, 50.13], [-1.18, -1.44, 48.32], [-2.36, -3.58, 46.56], [-3.54, -1.44, 44.8], [-1.13, -1.44, 43.0], [-2.4, -3.58, 39.76], [-3.56, -1.44, 37.95], [-1.11, -1.44, 36.16], [-2.32, -3.58, 34.43], [-3.45, -1.44, 32.64]], "largest_force_eV_per_A": 0.027}, "notes_on_the_results": {"warnings": ["Spin–orbit coupling may close or invert Bi₂Te₂S's gap, so its edges may be out by a few tenths of an eV.", "The comparison with measurements had no search of the whole zone, and took every spin–orbit shift from r²SCAN, so it doesn't test how the edges of Bi₂Te₂S are found here."], "why_null": "Values of valence_offset_eV, conduction_offset_eV, interface_dipole_eV and alignment that aren't known to be sound are left out."}, "run_times": ["structure search with the learned potential PET-MAD and D3 (195 atoms): 290 s on 16 vCPUs (AMD EPYC).", "r²SCAN+rVV10 potentials and edges of a bulk crystal in our DFT code, 2 runs (5 atoms): 7 to 14 s each on 16 vCPUs (AMD EPYC, Intel Xeon).", "HSE06 band edges of a bulk crystal in our DFT code, 2 runs (5 atoms): 6 to 16 s each on 16 vCPUs (AMD EPYC).", "r²SCAN+rVV10 relaxation of a slab in our DFT code, 3 runs (75 to 195 atoms): 65 to 1,495 s each on 16 vCPUs (AMD EPYC, Intel Xeon).", "r²SCAN+rVV10 single point of a slab in our DFT code, 3 runs (75 to 195 atoms): 50 to 529 s each on 16 vCPUs (AMD EPYC).", "HSE06 band edges of Ca₂ZnN₂, at listed points and over the zone, in our DFT code (5 atoms): 12 s on 16 vCPUs (AMD EPYC).", "HSE06 band edges of Bi₂Te₂S, at listed points and over the zone, in our DFT code (5 atoms): 21 s on 16 vCPUs (Intel Xeon).", "HSE06 band edges of Bi₂Te₂S over the zone, without and with spin–orbit coupling, each started from r²SCAN, in our DFT code (5 atoms): 418 s on 16 vCPUs (Intel Xeon)."]}